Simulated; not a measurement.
{"formula": "FrMg4Sb3", "space_group": "P4/mmm", "property": "orbital make-up of the electronic states", "method": {"name": "r²SCAN+rVV10, with Löwdin's projections of the states", "program": "our DFT code", "known_error": "In our tests on 61 crystals, our DFT code and VASP agreed within 0.05 eV on a centre and 1 point on a share nine times in ten, but another choice of orbitals often changes a share by 10 to 60% of itself, and typically moves a centre by 0.1 eV, or by 0.3 for an early metal's d and 0.7 for a metal's p."}, "notes": ["Our DFT code projects the states on free atoms' orbitals, made orthogonal by Löwdin's method, and our own script averages over energy, so counts and shares are approximate.", "A shell's centre is the mean energy of the middle 80% of its filled states, over all its element's atoms, and its marks are the means around their 10% and 90% points. Its count includes its share of the bonds, so a formally empty shell has one too.", "Energies are from the valence-band top, and states are counted down to −17 eV. A shell may have gaps between its marks, so its centre is a mean and needn't be a level. Weight in a distant band can pull a mark far out, and the centre too.", "The shares of the highest filled and the lowest empty state are means over any states that are degenerate with them. Those within 0.3 eV can differ, since a flatter band nearby can outweigh that state.", "These states are calculated without spin–orbit coupling, which would split Sb 5p.", "The remaining notes are on the crystal's structure and ground state.", "Nearly all the compounds of Fr from which the hull is built are copies of like elements' compounds, so a missing competing phase is likelier than usual.", "The gap in r²SCAN+rVV10 is typically 20 to 30% too narrow, by our tests.", "With spin–orbit coupling a gap in r²SCAN+rVV10 is usually too narrow, so it needn't be nearer the real one than the gap without."], "caution": "Some of these results are doubtful; see the notes after them.", "structure": {"cell": {"a": 4.725, "c": 11.499}, "sites": [["Fr", "1a", 0, 0, 0], ["Mg", "4i", 0, 0.5, 0.3421], ["Sb", "1b", 0, 0, 0.5], ["Sb", "2h", 0.5, 0.5, 0.2094]], "relaxed_in": "r²SCAN+rVV10", "starting_structure": "a guess, made by putting other elements into another crystal's structure, with its cell estimated from like compounds, by learned potentials and a fit to DFT's volumes"}, "values": {"filled_shells": {"Sb 5s": {"electrons_per_atom": 1.8, "centre_eV": -8.65, "lower_mark_eV": -9.6, "upper_mark_eV": -5.6}, "Sb 5p": {"electrons_per_atom": 4.8, "centre_eV": -1.69, "lower_mark_eV": -3.8, "upper_mark_eV": -0.4}}, "shares_within_0.3_eV_of_the_valence_band_top_percent": {"Sb 5p": 95, "Sb 5s": 1, "the rest": 5}, "shares_within_0.3_eV_of_the_conduction_band_bottom_percent": {"Sb 5p": 2, "Sb 5s": 1, "the rest": 97}, "shares_of_the_highest_filled_state_percent": {"Sb 5p": 96, "Sb 5s": 1, "the rest": 4}, "shares_of_the_lowest_empty_state_percent": {"Sb 5s": 1, "the rest": 99}}, "ground_state": {"method": "r²SCAN+rVV10", "program": "our DFT code", "energy_above_hull_meV_per_atom": 0, "magnetic_order": "none"}, "notes_on_the_results": {"notes": ["The rest of the states lies in shells that aren't named, such as most elements' outer s, or in no orbital, as between the atoms. At the conduction-band bottom it is so large that the named shells are a poor description. Most metals' empty p shells aren't projected on, so their neighbours' counts and shares take in part of that weight."]}, "run_times": {"this_property": ["Our DFT code, r²SCAN+rVV10 single point with density of states (8 atoms, 108 k-points, 720-point k-mesh for the density of states): 10 s on 16 vCPUs (AMD EPYC)."]}}